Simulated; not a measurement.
{"material": "P6₃mc InN(11-20) on Fm-3m MgO(100)", "family": "junctions of semiconductors and insulators", "design": {"substrate": "MgO", "film": "InN", "fit": 1}, "method": "One abrupt interface between two stoichiometric slabs in vacuum, at 0 K, with the film strained to the substrate. Indices are on the axes of each space group's standard setting. Each crystal was relaxed beforehand in r²SCAN+rVV10 in VASP. The learned potential PET-MAD ranked its faces and endings, and with D3 chose the arrangement, and but for magnetic metals and some other magnets set the film's thinning and inner displacements and each slab's far face, which DFT holds as they are. r²SCAN+rVV10 in our DFT code (PAW, 480 eV, dipole correction) relaxed up to 6 Å on each side of the interface, and the same atoms of each slab alone, for up to three pairs of endings. The values are those of the pair with the highest work of separation less the cost of its two cuts, which is the potential's less what the bare slabs gain in DFT. Band edges are those of the unstrained bulk crystals in HSE06, plus any spin–orbit shift from r²SCAN in VASP, lined up by the atoms' potentials in each slab's middle, and followed to the interface along any field there.", "check_against_measurements": {"summary": "The valence offsets were compared with published measurements on 103 pairs, whatever face was measured, and the conduction offsets on 40, many of them derived from measured gaps. They were 0.91 and 0.93 eV off (root mean square). Half of the valence offsets were within 0.38 eV, but 19 missed by over 1 eV, and the worst by 3.9 eV. Sorted afterwards, those with a face that is said to be made neutral by a partly filled plane, or with a warning of a field, did no better than predicting no change, and those with a gap of over 6 eV were about 1.2 eV off. The work and the dipole are unchecked. About a fifth of the library was added after this comparison: most of its magnets, ordered alloys and semimetals, every crystal of over 24 atoms, and those with Pr, Nd or a noble gas.", "properties": {"valence offset": {"bar": "missed, with a mean error in a change of 0.92 eV, against a bar of 0.35 and 1.76 for predicting no change", "least_change_taken_as_resolved": "0.95 eV"}, "conduction offset": {"bar": "missed, with a mean error in a change of 0.70 eV, against a bar of 0.35 and 1.42 for predicting no change", "least_change_taken_as_resolved": "0.95 eV"}}}, "known_limit": "Our DFT code often warns that a k-mesh, which is shifted off Γ, lacks the crystal's symmetry. For 107 bulk crystals with that warning, the HSE06 gaps were within 0.1 eV of VASP's. Its effect on the slabs is untested.", "warnings": ["Nothing tests how far the two crystals would react in time, or whether this interface could be grown. Other faces, endings or oxygen contents can give very different values."], "caution": "Some of these results are doubtful; see the notes after them.", "substrate": {"formula": "MgO", "space_group": "Fm-3m", "lattice_lengths_A": [4.185, 4.185, 4.185], "face": "(100)", "cells_in_the_ending": 1, "outer_planes_before_relaxing": "MgO, MgO at 2.1 Å", "on_the_relaxed_bare_face": "each element's outermost atom lies at a depth of 0.0 Å for O and 0.0 Å for Mg", "hse06_gap_eV": 6.69, "r2scan_rvv10_gap_without_spin_orbit_coupling_eV": 5.78, "spin_orbit_coupling_included": false, "bare_ionisation_energy_eV": 6.3, "bare_electron_affinity_eV": -0.39}, "film": {"formula": "InN", "space_group": "P6_3mc", "lattice_lengths_A": [3.54, 3.54, 5.723], "face": "(11-20)", "cells_in_the_ending": 1, "outer_planes_before_relaxing": "In₂N₂, In₂N₂ at 1.8 Å", "on_the_relaxed_bare_face": "each element's outermost atom lies at a depth of 0.0 Å for N and 0.2 Å for In", "note": "The lattice lengths are the unstrained crystal's, and the bare levels the strained film's.", "hse06_gap_eV": 0.68, "r2scan_rvv10_gap_without_spin_orbit_coupling_eV": 0.04, "spin_orbit_coupling_included": true, "bare_ionisation_energy_eV": 5.96, "bare_electron_affinity_eV": 5.27}, "fit": "1 cell of InN(11-20) on 4 of MgO(100), with [1-100] along [011], in 35.0 Å² and 124 atoms; the film is strained by +3.4% and −3.5% in the plane and +0.6% along its normal", "values": {"valence_offset_eV": 0.97, "conduction_offset_eV": -5.04, "work_of_separation_J_per_m2": 0.91, "shortest_distance_across_A": 2.23, "interface_dipole_eV": 0.63, "alignment": "straddling (type I), with the lower conduction edge in InN and the higher valence edge in InN"}, "standard_errors": {}, "definitions": {"valence_offset_eV": "The film's valence edge less the substrate's.", "conduction_offset_eV": "The film's conduction edge less the substrate's.", "work_of_separation_J_per_m2": "The energy to part the interface into two relaxed slabs, with the film still strained.", "shortest_distance_across_A": "The shortest distance between an atom of the substrate and one of the film.", "interface_dipole_eV": "How far joining raises the film's levels against the substrate's, from where a common vacuum level puts them."}, "search": ["the learned potential PET-MAD, with D3's dispersion, relaxed 32 placings, and has a work of separation of 1.10 J/m² for this one", "MgO ends, before relaxing and in one cell of its face, in MgO, MgO at 2.1 Å", "InN ends, before relaxing and in one cell of its face, in In₂N₂, In₂N₂ at 1.8 Å"], "other_endings": [], "bonding": "shortest distance across 2.23 Å (N–Mg, the film's atom first); contacts within 1.17 times their covalent radii and 0.7 Å of both atoms' shortest: N–Mg 5.7 per nm² at 2.23 Å, In–Mg 5.7 per nm² at 3.03 Å", "structure": {"cell_A": [[5.918, 0.0, 0.0], [0.0, 5.918, 0.0], [0.0, 0.0, 53.76]], "symbols": "Mg O Mg O Mg O Mg O Mg O Mg O Mg O Mg O Mg O Mg O Mg O Mg O Mg O Mg O Mg O Mg O Mg O Mg O Mg O Mg O Mg O Mg O Mg O Mg O Mg O Mg O Mg O Mg O Mg O Mg O Mg O Mg O Mg O Mg O Mg O Mg O In In N N In In N N In In N N In In N N In In N N In In N N In In N N In In N N In In N N In In N N In In N N In In N N In In N N", "substrate_atoms": 72, "positions_from_the_learned_potential_A": [[5.92, 5.92, 6.61], [1.48, 1.48, 6.59], [1.48, 1.48, 8.7], [5.92, 5.92, 8.72], [2.96, 2.96, 10.79], [1.48, 1.48, 10.81], [1.48, 1.48, 12.89], [0.0, 2.96, 12.89], [0.0, 0.0, 14.98], [1.48, 1.48, 14.98], [1.48, 1.48, 17.08], [2.96, 0.0, 17.08], [0.0, 0.0, 19.19], [1.48, 1.48, 19.15], [1.49, 1.48, 21.29], [0.0, 0.01, 21.24], [5.91, 0.04, 23.62], [1.52, 1.48, 23.38], [5.92, 2.96, 6.61], [1.48, 4.44, 6.59], [1.48, 4.44, 8.7], [5.92, 2.96, 8.72], [2.96, 5.92, 10.79], [1.48, 4.44, 10.81], [1.48, 4.44, 12.89], [0.0, 5.92, 12.89], [0.0, 2.96, 14.98], [1.48, 4.44, 14.98], [1.48, 4.44, 17.08], [2.96, 2.96, 17.08], [0.0, 2.96, 19.18], [1.48, 4.44, 19.15], [1.47, 4.44, 21.29], [0.0, 2.95, 21.24], [5.9, 2.94, 23.25], [1.45, 4.44, 23.37], [2.96, 5.92, 6.61], [4.44, 1.48, 6.59], [4.44, 1.48, 8.7], [2.96, 5.92, 8.72], [5.92, 2.96, 10.79], [4.44, 1.48, 10.81], [4.44, 1.48, 12.89], [2.96, 2.96, 12.89], [2.96, 0.0, 14.98], [4.44, 1.48, 14.98], [4.44, 1.48, 17.08], [5.92, 0.0, 17.08], [2.96, 5.92, 19.18], [4.44, 1.48, 19.15], [4.43, 1.48, 21.29], [2.96, 5.91, 21.24], [2.99, 5.9, 23.25], [4.44, 1.49, 23.37], [2.96, 2.96, 6.61], [4.44, 4.44, 6.59], [4.44, 4.44, 8.7], [2.96, 2.96, 8.72], [5.92, 5.92, 10.79], [4.44, 4.44, 10.81], [4.44, 4.44, 12.89], [2.96, 5.92, 12.89], [2.96, 2.96, 14.98], [4.44, 4.44, 14.98], [4.44, 4.44, 17.08], [5.92, 2.96, 17.08], [2.96, 2.96, 19.19], [4.44, 4.44, 19.15], [4.45, 4.44, 21.29], [2.96, 2.97, 21.24], [2.97, 3.0, 23.62], [4.45, 4.44, 23.37], [2.27, 1.04, 46.93], [0.69, 4.0, 46.93], [2.53, 3.07, 47.16], [0.43, 0.11, 47.17], [5.41, 0.89, 45.4], [3.47, 3.85, 45.4], [5.47, 3.07, 45.37], [3.41, 0.11, 45.37], [2.47, 0.89, 43.57], [0.49, 3.85, 43.56], [2.5, 3.08, 43.6], [0.46, 0.12, 43.6], [5.44, 0.88, 41.81], [3.44, 3.84, 41.81], [5.45, 3.07, 41.81], [3.43, 0.11, 41.81], [2.48, 0.88, 40.03], [0.48, 3.84, 40.03], [2.49, 3.07, 40.03], [0.47, 0.11, 40.03], [5.44, 0.88, 38.25], [3.44, 3.84, 38.25], [5.45, 3.07, 38.25], [3.43, 0.11, 38.25], [2.48, 0.88, 36.47], [0.48, 3.84, 36.47], [2.49, 3.07, 36.47], [0.47, 0.11, 36.47], [5.44, 0.88, 34.69], [3.44, 3.84, 34.69], [5.45, 3.07, 34.69], [3.43, 0.11, 34.69], [2.48, 0.88, 32.91], [0.48, 3.84, 32.91], [2.49, 3.07, 32.91], [0.47, 0.11, 32.91], [5.44, 0.88, 31.13], [3.44, 3.84, 31.13], [5.45, 3.07, 31.13], [3.43, 0.11, 31.13], [2.45, 0.9, 29.4], [0.51, 3.86, 29.4], [2.52, 3.08, 29.32], [0.44, 0.12, 29.33], [5.36, 0.9, 27.57], [3.52, 3.86, 27.57], [5.51, 3.07, 27.57], [3.37, 0.11, 27.57], [2.22, 1.06, 26.04], [0.74, 4.02, 26.04], [2.6, 3.08, 25.8], [0.36, 0.12, 25.79]], "relaxed_positions_A": [[5.92, 5.92, 6.61], [1.48, 1.48, 6.59], [1.48, 1.48, 8.7], [5.92, 5.92, 8.72], [2.96, 2.96, 10.79], [1.48, 1.48, 10.81], [1.48, 1.48, 12.89], [0.0, 2.96, 12.89], [0.0, 0.0, 14.98], [1.48, 1.48, 14.98], [1.48, 1.48, 17.08], [2.96, 0.0, 17.08], [0.0, 0.0, 19.19], [1.48, 1.48, 19.18], [1.49, 1.47, 21.29], [0.01, 0.0, 21.29], [5.89, 0.04, 23.59], [1.54, 1.46, 23.45], [5.92, 2.96, 6.61], [1.48, 4.44, 6.59], [1.48, 4.44, 8.7], [5.92, 2.96, 8.72], [2.96, 5.92, 10.79], [1.48, 4.44, 10.81], [1.48, 4.44, 12.89], [0.0, 5.92, 12.89], [0.0, 2.96, 14.98], [1.48, 4.44, 14.98], [1.48, 4.44, 17.08], [2.96, 2.96, 17.08], [0.0, 2.95, 19.17], [1.48, 4.44, 19.18], [1.47, 4.43, 21.29], [0.0, 2.94, 21.27], [5.88, 2.93, 23.26], [1.42, 4.42, 23.45], [2.96, 5.92, 6.61], [4.44, 1.48, 6.59], [4.44, 1.48, 8.7], [2.96, 5.92, 8.72], [5.92, 2.96, 10.79], [4.44, 1.48, 10.81], [4.44, 1.48, 12.89], [2.96, 2.96, 12.89], [2.96, 0.0, 14.98], [4.44, 1.48, 14.98], [4.44, 1.48, 17.08], [5.92, 0.0, 17.08], [2.96, 5.91, 19.17], [4.44, 1.48, 19.18], [4.43, 1.48, 21.28], [2.95, 5.9, 21.27], [3.0, 5.89, 23.26], [4.43, 1.48, 23.4], [2.96, 2.96, 6.61], [4.44, 4.44, 6.59], [4.44, 4.44, 8.7], [2.96, 2.96, 8.72], [5.92, 5.92, 10.79], [4.44, 4.44, 10.81], [4.44, 4.44, 12.89], [2.96, 5.92, 12.89], [2.96, 2.96, 14.98], [4.44, 4.44, 14.98], [4.44, 4.44, 17.08], [5.92, 2.96, 17.08], [2.96, 2.96, 19.19], [4.44, 4.44, 19.18], [4.45, 4.43, 21.28], [2.95, 2.96, 21.29], [2.98, 3.0, 23.59], [4.45, 4.44, 23.4], [2.27, 1.12, 46.89], [0.69, 4.08, 46.88], [2.54, 3.15, 47.12], [0.43, 0.19, 47.12], [5.41, 0.97, 45.36], [3.48, 3.93, 45.36], [5.47, 3.15, 45.33], [3.42, 0.19, 45.33], [2.47, 0.97, 43.52], [0.49, 3.93, 43.52], [2.5, 3.16, 43.56], [0.46, 0.2, 43.56], [5.44, 0.96, 41.77], [3.44, 3.92, 41.77], [5.45, 3.15, 41.77], [3.43, 0.19, 41.77], [2.48, 0.96, 39.99], [0.48, 3.92, 39.99], [2.49, 3.15, 39.99], [0.47, 0.19, 39.99], [5.44, 0.96, 38.21], [3.44, 3.92, 38.21], [5.45, 3.15, 38.21], [3.43, 0.19, 38.21], [2.48, 0.96, 36.43], [0.48, 3.92, 36.43], [2.49, 3.15, 36.43], [0.47, 0.19, 36.43], [5.44, 0.96, 34.65], [3.44, 3.92, 34.65], [5.45, 3.15, 34.65], [3.43, 0.19, 34.65], [2.48, 0.96, 32.87], [0.48, 3.92, 32.87], [2.49, 3.15, 32.87], [0.47, 0.19, 32.87], [5.44, 0.96, 31.09], [3.44, 3.92, 31.09], [5.45, 3.15, 31.09], [3.43, 0.19, 31.09], [2.45, 0.97, 29.33], [0.51, 3.93, 29.33], [2.53, 3.15, 29.3], [0.44, 0.2, 29.3], [5.34, 0.97, 27.52], [3.54, 3.93, 27.52], [5.53, 3.14, 27.51], [3.35, 0.19, 27.52], [2.19, 1.13, 25.94], [0.77, 4.09, 25.94], [2.62, 3.14, 25.79], [0.34, 0.18, 25.79]], "largest_force_eV_per_A": 0.014}, "notes_on_the_results": {"warnings": ["r²SCAN all but closes InN's gap, so its edges are less sure."]}, "run_times": ["structure search with the learned potential PET-MAD and D3 (124 atoms): 184 s on 16 vCPUs (AMD EPYC).", "r²SCAN+rVV10 potentials and edges of a bulk crystal in our DFT code, 2 runs (2 to 4 atoms): 4 to 6 s each on 16 vCPUs (AMD EPYC, Intel Xeon).", "HSE06 band edges of a bulk crystal in our DFT code, 2 runs (2 to 4 atoms): 4 to 6 s each on 16 vCPUs (AMD EPYC).", "r²SCAN+rVV10 relaxation of a slab in our DFT code, 3 runs (52 to 124 atoms): 53 to 801 s each on 16 vCPUs (AMD EPYC, Intel Xeon).", "r²SCAN+rVV10 single point of a slab in our DFT code, 3 runs (52 to 124 atoms): 23 to 120 s each on 16 vCPUs (AMD EPYC, Intel Xeon)."]}